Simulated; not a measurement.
{"formula": "PbTa3(PO4)6", "space_group": "R3", "property": "effective masses", "method": {"name": "r²SCAN without spin–orbit coupling or phonons, as the bare bands' conductivity masses, averaged over each edge's carriers at 300 K", "program": "The DFT code and BoltzTraP2 26.3.1"}, "notes": ["A carrier's mass is the harmonic mean over directions.", "The distance to the next band is the least at one k-point, among the states within 0.1 eV of the edge.", "A density-of-states mass is that of one band with both spins which would hold as many carriers.", "The moments are held in their order, which a real crystal may have lost at 300 K. Another order, even of nearly the same energy, can halve or double a heavy mass.", "Coordinates of k are in the reciprocal axes of the conventional cell.", "The remaining notes are on the crystal's structure and ground state.", "r²SCAN can choose the wrong magnetic order, or give one to a crystal that really has none."], "caution": "Some of these results are doubtful; see the notes after them.", "values": {"electron_mass_mₑ": 6.4, "electron_masses_by_direction_mₑ": {"in the ab plane": 6.8, "along c": 5.7}, "electron_density_of_states_mass_mₑ": 4.6, "effective_density_of_conduction_states_at_300_K_per_cm3": 2.5e+20, "conduction_bottom_at": "zone-boundary point k = (0, 0.5, 1)", "distance_to_the_next_conduction_band_of_its_spin_eV": 1.86, "distance_to_the_conduction_bottom_of_the_other_spin_eV": 1.95, "hole_mass_mₑ": 12, "hole_masses_by_direction_mₑ": {"in the ab plane": 13, "along c": 9.8}, "hole_density_of_states_mass_mₑ": 7.3, "effective_density_of_valence_states_at_300_K_per_cm3": 4.9e+20, "valence_top_at": "zone-boundary point k = (0.5, 0, 0.5)", "distance_to_the_next_valence_band_of_its_spin_eV": 1.9, "distance_to_the_valence_top_of_the_other_spin_eV": 1.86}, "structure": {"cell": {"a": 8.687, "c": 22.566}, "sites": [["Pb", "3a", 0, 0, -0.0031], ["Ta", "3a", 0, 0, 0.2167], ["Ta", "3a", 0, 0, 0.5006], ["Ta", "3a", 0, 0, 0.7157], ["P", "9b", 0.0014, 0.7125, 0.1093], ["P", "9b", 0.0687, 0.3838, 0.2746], ["O", "9b", 0.0117, 0.1851, 0.2689], ["O", "9b", 0.0267, 0.8215, 0.4566], ["O", "9b", 0.0609, 0.8487, 0.7632], ["O", "9b", 0.0772, 0.8367, 0.0578], ["O", "9b", 0.1581, 0.6871, 0.8315], ["O", "9b", 0.1685, 0.4182, 0.6078], ["O", "9b", 0.1836, 0.47, 0.2197], ["O", "9b", 0.1874, 0.4593, 0.3302]], "relaxed_in": "r²SCAN", "starting_structure": "a guess, made by putting other elements into another crystal's structure, and relaxing or resizing it with learned potentials"}, "ground_state": {"method": "r²SCAN", "program": "dft", "energy_above_hull_meV_per_atom": 5, "magnetic_order": "ferromagnetic", "kind_of_order_is_decided_in_this_method": false}, "notes_on_the_results": {"notes": ["The gap of these bands, 0.49 eV, is well under HSE06's, 1.25, so their edges may be other states than the real ones, or have other shapes.", "The remaining notes are on the crystal's structure and ground state.", "The magnetic order is undecided, since the lowest states are too close to rank with confidence. The spins lie 8.7 Å or more apart and hardly couple, so they would be paramagnetic at all but the lowest temperatures.", "The gap depends on the order: in r²SCAN and on the same k-points, another state, with opposed spins and no net moment, has a gap that is 0.05 eV wider.", "In r²SCAN, a gap as narrow as this crystal's is often half the real one, or less.", "By the formula's charges, its Pb has a partly filled s shell, so in the real crystal those ions may split into two valences, and have no moments. In our tests the lowest forms of BaBiO₃, SrBiO₃ and BiO₂ had two Bi sites and no moments."], "on_the_method": {"known_error": "We have no test on magnets or on bands as narrow as its electrons' and holes', whose masses depend strongly on the functional, and whose real carriers often hop as small polarons."}}, "run_times": {"this_property": ["r²SCAN single point with band energies, 4 runs (34 atoms, 98 k-points, spin-polarised): from 74 s (bands at 23 k-points) to 8.2 min (bands at 320 k-points) on 16 vCPUs (Intel Xeon), summing to 20 min.", "BoltzTraP2, band interpolation and Boltzmann transport (34 atoms, 2 bands, 134 irreducible k-points): 3 s on 4 vCPUs (Intel Xeon).", "Together these used 5.2 vCPU-hours."]}}